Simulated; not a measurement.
{"material": "Fm-3m NdTe(100) on P6₃mc CdSe(10-10)", "family": "metals on semiconductors and insulators", "design": {"substrate": "CdSe", "film": "NdTe", "fit": 1}, "method": "One abrupt interface between two stoichiometric slabs in vacuum, at 0 K, with the film strained to the substrate. Indices are on the axes of each space group's standard setting. Each crystal was relaxed beforehand in r²SCAN+rVV10 in VASP. The learned potential PET-MAD ranked its faces and endings, and with D3 chose the arrangement, and but for magnetic metals and some other magnets set the film's thinning and inner displacements and each slab's far face, which DFT holds as they are. r²SCAN+rVV10 in our DFT code (PAW, 480 eV, dipole correction) relaxed up to 6 Å on each side of the interface, and the same atoms of each slab alone, for up to three pairs of endings. The values are those of the pair with the highest work of separation less the cost of its two cuts, which is the potential's less what the bare slabs gain in DFT. Band edges are those of the unstrained bulk crystals in HSE06, plus any spin–orbit shift from r²SCAN in VASP, lined up by the atoms' potentials in each slab's middle, and followed to the interface along any field there.", "check_against_measurements": {"summary": "The barriers were compared with published measurements on 249 pairs, whatever face was measured and with a pair's two barriers related by its measured gap, and were 0.45 eV off for electrons and 0.53 for holes (root mean square), with the largest misses on wide gaps. Their differences between two substrates under one metal beat predicting none, though for electrons only narrowly without the gaps of over 5 eV, but those between two metals on one substrate didn't: they were 0.44 eV off against 0.38, though 70% of those measured at 0.2 eV or more had the right sign. The works were compared with those of 62 pairs, mostly from liquid drops on ceramics or glass and then raised by 28% (the median by which the solid metals' calculated surface energies exceed their liquids' measured surface tensions), and were 0.76 J/m² too high on average, most of all on nitrides, SiC and diamond, and their differences were worse than predicting none (1.04 against 0.54 J/m²). The dipole is unchecked. Where two metals' barriers were calculated to differ by 0.65 eV or more, the measured difference was typically a third of that, so a ranking of metals is the calculation's, and may not hold in real contacts. The 25 electron barriers that were calculated at 0.6 eV or less, with 1.5 eV or more for holes, were 0.5 eV too low on average. About a fifth of the library was added after this comparison: most of its magnets, ordered alloys and semimetals, every crystal of over 24 atoms, and those with Pr, Nd or a noble gas. Eleven electron barriers with those metals, seven of them Cr's, were then 0.77 eV off, or 0.43 without Cr on BN, which was 2.2 eV too low. Three more were stopped unfinished.", "properties": {"electron barrier": {"bar": "missed, with an error in a change of substrate of 0.63 eV, against a bar of 0.40 and 1.31 for predicting no change", "least_change_taken_as_resolved": "0.65 eV"}, "hole barrier": {"bar": "missed, with an error in a change of substrate of 0.80 eV, against a bar of 0.40 and 1.71 for predicting no change", "least_change_taken_as_resolved": "0.8 eV"}}, "failed": {"a barrier's change between two metals on one substrate": "an error of 0.44 eV, against a bar of 0.40 and 0.38 for predicting no change", "work of separation": "an error in a change of 1.04 J/m², against a bar of 0.45 and 0.54 for predicting no change"}}, "known_limit": "Against measurements of liquid metals on crystals with a gap, this method's works of separation did worse than predicting no change. They are those of ideal, clean faces, and can be many times the measured ones, above all on diamond, SiC and nitrides.", "warnings": ["The 4f electrons of Nd are held in the core, as for a trivalent atom, by pslibrary's PAW files with an added f projector that was set by agreement with VASP.", "Nothing tests how far the two crystals would react in time, or whether this interface could be grown. Other faces, endings or oxygen contents can give very different values."], "caution": "Some of these results are doubtful; see the notes after them.", "substrate": {"formula": "CdSe", "space_group": "P6_3mc", "lattice_lengths_A": [4.328, 4.328, 7.049], "face": "(10-10)", "cells_in_the_ending": 1, "outer_planes_before_relaxing": "CdSe, CdSe at 1.2 Å", "on_the_relaxed_bare_face": "each element's outermost atom lies at a depth of 0.0 Å for Se and 0.8 Å for Cd", "hse06_gap_eV": 1.46, "r2scan_rvv10_gap_without_spin_orbit_coupling_eV": 1.08, "spin_orbit_coupling_included": true, "bare_ionisation_energy_eV": 6.23, "bare_electron_affinity_eV": 4.77}, "film": {"formula": "NdTe", "space_group": "Fm-3m", "lattice_lengths_A": [6.339, 6.339, 6.339], "face": "(100)", "cells_in_the_ending": 1, "outer_planes_before_relaxing": "NdTe, NdTe at 3.2 Å", "on_the_relaxed_bare_face": "each element's outermost atom lies at a depth of 0.0 Å for Te and 0.5 Å for Nd", "note": "The lattice lengths are the unstrained crystal's, and the bare levels the strained film's.", "bare_work_function_eV": 3.02}, "fit": "3 cells of NdTe(100) on 2 of CdSe(10-10), with [011] along [1-210], in 61.0 Å² and 72 atoms; the film is strained by +4.8% and −3.4% in the plane and +0.0% along its normal", "values": {"electron_barrier_eV": -0.05, "hole_barrier_eV": 1.51, "work_of_separation_J_per_m2": 0.73, "shortest_distance_across_A": 2.86, "interface_dipole_eV": -1.7}, "standard_errors": {"electron_barrier_eV": 0.2, "hole_barrier_eV": 0.2, "interface_dipole_eV": 0.2}, "definitions": {"electron_barrier_eV": "The substrate's conduction edge less the Fermi level.", "hole_barrier_eV": "The Fermi level less the substrate's valence edge.", "work_of_separation_J_per_m2": "The energy to part the interface into two relaxed slabs, with the film still strained.", "shortest_distance_across_A": "The shortest distance between an atom of the substrate and one of the film.", "interface_dipole_eV": "How far joining raises the film's levels against the substrate's, from where a common vacuum level puts them.", "standard_errors": "Rough allowances for tied endings, a field in a slab, charge in r²SCAN's bands or a semimetal's gap on the k-mesh. They aren't statistical, and leave out the method's own error."}, "search": ["the learned potential PET-MAD, with D3's dispersion, relaxed 32 placings, and has a work of separation of 0.72 J/m² for this one", "CdSe ends, before relaxing and in one cell of its face, in CdSe, CdSe at 1.2 Å", "NdTe ends, before relaxing and in one cell of its face, in NdTe, NdTe at 3.2 Å", "the potential has no spin, and was given La in place of Nd"], "other_endings": [], "bonding": "shortest distance across 2.86 Å (Nd–Se, the film's atom first); contacts within 1.17 times their covalent radii and 0.7 Å of both atoms' shortest: Nd–Se 4.9 per nm² at 2.86–3.27 Å, Nd–Cd 6.6 per nm² at 3.05–3.53 Å", "structure": {"cell_A": [[4.328, 0.0, 0.0], [0.0, 14.097, 0.0], [0.0, 0.0, 46.08]], "symbols": "Cd Se Cd Se Cd Se Cd Se Cd Se Cd Se Cd Se Cd Se Cd Se Cd Se Cd Se Cd Se Cd Se Cd Se Cd Se Cd Se Cd Se Cd Se Cd Se Cd Se Cd Se Cd Se Cd Se Cd Se Nd Te Nd Te Nd Te Nd Te Nd Te Nd Te Nd Te Nd Te Nd Te Nd Te Nd Te Nd Te", "substrate_atoms": 48, "positions_from_the_learned_potential_A": [[2.17, 6.54, 7.37], [2.16, 4.15, 6.54], [0.0, 3.52, 7.88], [0.0, 0.8, 8.0], [0.0, 7.0, 10.52], [4.33, 4.35, 10.44], [2.16, 3.52, 11.71], [2.16, 0.87, 11.71], [2.16, 7.05, 14.21], [2.16, 4.39, 14.21], [0.0, 3.52, 15.46], [0.0, 0.87, 15.46], [4.33, 7.05, 17.96], [4.33, 4.39, 17.96], [2.16, 3.52, 19.21], [2.16, 0.87, 19.21], [2.16, 7.05, 21.71], [2.16, 4.39, 21.71], [0.0, 3.54, 22.92], [4.32, 0.89, 22.99], [3.86, 7.18, 25.48], [0.02, 4.41, 25.51], [2.21, 3.09, 26.07], [2.27, 0.62, 26.71], [2.17, 13.58, 7.37], [2.16, 11.2, 6.54], [0.0, 10.57, 7.88], [0.0, 7.85, 8.0], [0.0, 14.05, 10.52], [4.33, 11.4, 10.44], [2.16, 10.57, 11.71], [2.16, 7.92, 11.71], [2.16, 14.1, 14.21], [2.16, 11.44, 14.21], [0.0, 10.57, 15.46], [0.0, 7.92, 15.46], [4.33, 14.1, 17.96], [4.33, 11.44, 17.96], [2.16, 10.57, 19.21], [2.16, 7.92, 19.21], [2.16, 14.1, 21.71], [2.16, 11.44, 21.71], [4.31, 10.56, 22.93], [4.28, 7.89, 23.01], [0.11, 13.81, 25.34], [1.07, 11.38, 25.24], [3.44, 10.57, 26.78], [1.68, 7.63, 26.92], [3.67, 7.89, 39.13], [1.51, 10.24, 39.54], [1.51, 10.25, 36.18], [3.67, 7.9, 36.04], [3.67, 7.88, 32.98], [1.51, 10.24, 32.78], [1.43, 10.12, 29.1], [3.66, 7.86, 29.89], [3.67, 3.19, 39.13], [1.51, 5.54, 39.54], [1.51, 5.55, 36.18], [3.67, 3.2, 36.04], [3.67, 3.19, 32.89], [1.51, 5.54, 32.76], [1.49, 5.67, 29.17], [3.67, 3.27, 29.56], [3.67, 12.59, 39.13], [1.51, 0.84, 39.54], [1.51, 0.85, 36.18], [3.67, 12.6, 36.04], [3.68, 12.6, 32.92], [1.51, 0.85, 32.87], [1.52, 0.84, 29.61], [3.67, 12.57, 29.71]], "relaxed_positions_A": [[2.17, 6.54, 7.37], [2.16, 4.15, 6.54], [0.0, 3.52, 7.88], [0.0, 0.8, 8.0], [0.0, 7.0, 10.52], [4.33, 4.35, 10.44], [2.16, 3.52, 11.71], [2.16, 0.87, 11.71], [2.16, 7.05, 14.21], [2.16, 4.39, 14.21], [0.0, 3.52, 15.46], [0.0, 0.87, 15.46], [4.33, 7.05, 17.96], [4.33, 4.39, 17.96], [2.16, 3.52, 19.21], [2.16, 0.87, 19.21], [2.16, 7.05, 21.71], [2.16, 4.39, 21.71], [0.0, 3.51, 22.96], [4.33, 0.85, 22.95], [3.84, 6.96, 25.49], [-0.3, 4.32, 25.45], [1.86, 3.42, 26.76], [2.32, 0.76, 26.61], [2.17, 13.58, 7.37], [2.16, 11.2, 6.54], [0.0, 10.57, 7.88], [0.0, 7.85, 8.0], [0.0, 14.05, 10.52], [4.33, 11.4, 10.44], [2.16, 10.57, 11.71], [2.16, 7.92, 11.71], [2.16, 14.1, 14.21], [2.16, 11.44, 14.21], [0.0, 10.57, 15.46], [0.0, 7.92, 15.46], [4.33, 14.1, 17.96], [4.33, 11.44, 17.96], [2.16, 10.57, 19.21], [2.16, 7.92, 19.21], [2.16, 14.1, 21.71], [2.16, 11.44, 21.71], [4.32, 10.55, 22.97], [4.28, 7.89, 23.03], [0.16, 13.9, 25.37], [1.1, 11.41, 25.28], [3.43, 10.43, 26.67], [1.66, 7.62, 26.89], [3.74, 7.92, 38.93], [1.58, 10.27, 39.35], [1.58, 10.28, 35.99], [3.74, 7.93, 35.84], [3.73, 7.98, 32.85], [1.57, 10.32, 32.64], [1.44, 10.14, 28.97], [3.71, 7.95, 29.81], [3.74, 3.23, 38.93], [1.58, 5.57, 39.35], [1.58, 5.58, 35.99], [3.74, 3.23, 35.84], [3.73, 3.27, 32.73], [1.56, 5.62, 32.66], [1.59, 5.7, 29.17], [3.77, 3.36, 29.6], [3.74, 12.62, 38.93], [1.58, 0.87, 39.35], [1.58, 0.88, 35.99], [3.74, 12.63, 35.84], [3.74, 12.65, 32.73], [1.57, 0.91, 32.69], [1.6, 1.04, 29.36], [3.74, 12.66, 29.58]], "largest_force_eV_per_A": 0.029}, "notes_on_the_results": {"warnings": ["The Fermi level has reached r²SCAN's own conduction band, whose carriers hold it back, so the barriers are less sure. The edges are read just behind the relaxed atoms.", "A negative barrier's size isn't reliable, since the edges were corrected after the charge had settled, and the k-mesh misses the band's extremum. It means that there is little or no barrier, and that the other is about the gap.", "The joined cell has rearranged, moving an atom of Cd in CdSe by 1.3 Å, and another search could end elsewhere."]}, "run_times": ["structure search with the learned potential PET-MAD and D3 (72 atoms): 132 s on 16 vCPUs (AMD EPYC).", "r²SCAN+rVV10 potentials and edges of a bulk crystal in our DFT code (4 atoms): 6 s on 16 vCPUs (AMD EPYC).", "HSE06 band edges of a bulk crystal in our DFT code (4 atoms): 26 s on 16 vCPUs (Intel Xeon).", "r²SCAN+rVV10 relaxation of a slab in our DFT code, 3 runs (24 to 72 atoms): 33 to 350 s each on 16 vCPUs (AMD EPYC).", "r²SCAN+rVV10 single point of a slab in our DFT code, 3 runs (24 to 72 atoms): 21 to 110 s each on 16 vCPUs (AMD EPYC)."]}